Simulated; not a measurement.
{"formula": "Ni5SiS2", "space_group": "I4/mmm", "property": "orbital make-up of the electronic states", "method": {"name": "r²SCAN+rVV10, with Löwdin's projections of the states", "program": "our DFT code", "known_error": "In our tests on 61 crystals, our DFT code and VASP agreed within 0.05 eV on a centre and 1 point on a share nine times in ten, but another choice of orbitals often changes a share by 10 to 60% of itself, and typically moves a centre by 0.1 eV, or by 0.3 for an early metal's d and 0.7 for a metal's p."}, "notes": ["Our DFT code projects the states on free atoms' orbitals, made orthogonal by Löwdin's method, and our own script averages over energy, so counts and shares are approximate.", "A shell's centre is the mean energy of the middle 80% of its filled states, over all its element's atoms, and its marks are the means around their 10% and 90% points. Its count includes its share of the bonds, so a formally empty shell has one too.", "Energies are from the Fermi level, and states are counted down to −12 eV, or −17 for Si 3p and S 3p. A shell may have gaps between its marks, so its centre is a mean and needn't be a level. Weight in a distant band can pull a mark far out, and the centre too.", "Densities of states are of both spins, and are converged to about 5%, except beside narrow peaks and in dips. Those at the Fermi level are averaged over about 0.1 eV, so beside a steep edge they take in its tail.", "The rest of the states lies in shells that aren't named, such as most elements' outer s, or in no orbital, as between the atoms. Most metals' empty p shells aren't projected on, so their neighbours' counts and shares take in part of that weight."], "caution": "The crystal's structure or ground state is in some doubt; see the notes after the results.", "structure": {"cell": {"a": 3.501, "c": 17.006}, "sites": [["Ni", "2a", 0, 0, 0], ["Ni", "8g", 0, 0.5, 0.1002], ["Si", "2b", 0, 0, 0.5], ["S", "4e", 0, 0, 0.1779]], "relaxed_in": "r²SCAN+rVV10", "starting_structure": "a guess, made by putting other elements into a known structure and scaling its cell"}, "values": {"filled_shells": {"Ni 3d": {"electrons_per_atom": 8.8, "centre_eV": -2.52, "lower_mark_eV": -4.9, "upper_mark_eV": -1.1}, "Si 3p": {"electrons_per_atom": 3.1, "centre_eV": -5.36, "lower_mark_eV": -7.5, "upper_mark_eV": -2.6}, "S 3p": {"electrons_per_atom": 4.5, "centre_eV": -4.54, "lower_mark_eV": -6.6, "upper_mark_eV": -1.2}}, "states_at_the_fermi_level_per_eV_per_atom": 0.4, "mean_states_per_eV_per_atom_in_ranges_from_the_fermi_level": {"−1.5 to 0 eV": 0.95, "−0.3 to 0 eV": 0.45, "0 to 0.3 eV": 0.54, "0 to 1.5 eV": 0.52}, "shares_at_the_fermi_level_percent": {"Ni 3d": 70, "S 3p": 22, "Si 3p": 4, "the rest": 4}, "states_at_the_fermi_level_per_eV_per_atom_of_its_element": {"Ni 3d": 0.44, "Si 3p": 0.14, "S 3p": 0.35}}, "ground_state": {"method": "r²SCAN+rVV10", "program": "our DFT code", "energy_above_hull_meV_per_atom": 7, "magnetic_order": "antiferromagnetic", "kind_of_order_is_decided_in_this_method": false}, "notes_on_the_results": {"notes": ["Within 1.5 eV of the Fermi level the density of states, per eV and atom and averaged over about 0.1 eV, is highest (2.67) at the lower end of that range. Within 1.5 eV of the Fermi level it is lowest (0.19) at the upper end of that range.", "The remaining notes are on the crystal's structure and ground state.", "The magnetic order is undecided, since the lowest states are too close to rank with confidence. DFT often gives a metal weak moments that the real one lacks, so this one's may not be real."]}, "run_times": {"this_property": ["Our DFT code, r²SCAN+rVV10 single point with density of states (8 atoms, 10×10×10 k-mesh, 19×19×19 k-mesh for the density of states, spin-polarised): 99 s on 16 vCPUs (AMD EPYC)."]}}